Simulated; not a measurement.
{"material": "C2/c LaNbO₄(010) on P-4m2 Ga₂AsP(100) [zincblende (110)]", "family": "junctions of semiconductors and insulators", "design": {"substrate": "Ga2AsP", "film": "LaNbO4", "fit": 1}, "method": "One abrupt interface between two stoichiometric slabs in vacuum, at 0 K, with the film strained to the substrate. Indices are on the axes of each space group's standard setting. Each crystal was relaxed beforehand in r²SCAN+rVV10 in VASP. The learned potential PET-MAD ranked its faces and endings, and with D3 chose the arrangement, and but for magnetic metals and some other magnets set the film's thinning and inner displacements and each slab's far face, which DFT holds as they are. r²SCAN+rVV10 in our DFT code (PAW, 480 eV, dipole correction) relaxed up to 6 Å on each side of the interface, and the same atoms of each slab alone, for up to three pairs of endings. The values are those of the pair with the highest work of separation less the cost of its two cuts, which is the potential's less what the bare slabs gain in DFT. Band edges are those of the unstrained bulk crystals in HSE06, plus any spin–orbit shift from r²SCAN in VASP, lined up by the atoms' potentials in each slab's middle, and followed to the interface along any field there.", "check_against_measurements": {"summary": "The valence offsets were compared with published measurements on 103 pairs, whatever face was measured, and the conduction offsets on 40, many of them derived from measured gaps. They were 0.91 and 0.93 eV off (root mean square). Half of the valence offsets were within 0.38 eV, but 19 missed by over 1 eV, and the worst by 3.9 eV. Sorted afterwards, those with a face that is said to be made neutral by a partly filled plane, or with a warning of a field, did no better than predicting no change, and those with a gap of over 6 eV were about 1.2 eV off. The work and the dipole are unchecked. About a fifth of the library was added after this comparison: most of its magnets, ordered alloys and semimetals, every crystal of over 24 atoms, and those with Pr, Nd or a noble gas.", "properties": {"valence offset": {"bar": "missed, with a mean error in a change of 0.92 eV, against a bar of 0.35 and 1.76 for predicting no change", "least_change_taken_as_resolved": "0.95 eV"}, "conduction offset": {"bar": "missed, with a mean error in a change of 0.70 eV, against a bar of 0.35 and 1.42 for predicting no change", "least_change_taken_as_resolved": "0.95 eV"}}}, "known_limit": "Our DFT code often warns that a k-mesh, which is shifted off Γ, lacks the crystal's symmetry. For 107 bulk crystals with that warning, the HSE06 gaps were within 0.1 eV of VASP's. Its effect on the slabs is untested.", "warnings": ["Under this face, Ga₂AsP's ordered cell has planes with unlike shares of As and P, where a random alloy's are alike. So its bare levels and the values belong to this ordering and ending, and needn't be the alloy's.", "Ga₂AsP is a small ordered cell, which stands for a crystal whose mixed atoms are usually disordered. Its gap and band edges may differ from a random one's by a few tenths of an eV.", "Nothing tests how far the two crystals would react in time, or whether this interface could be grown. Other faces, endings or oxygen contents can give very different values."], "substrate": {"formula": "Ga2AsP", "space_group": "P-4m2", "lattice_lengths_A": [3.912, 3.912, 5.561], "face": "(100)", "cells_in_the_ending": 1, "outer_planes_before_relaxing": "GaP, GaAs at 2.0 Å", "on_the_relaxed_bare_face": "each element's outermost atom lies at a depth of 0.0 Å for P, 0.5 Å for Ga and 2.1 Å for As", "hse06_gap_eV": 1.76, "r2scan_rvv10_gap_without_spin_orbit_coupling_eV": 1.45, "spin_orbit_coupling_included": true, "bare_ionisation_energy_eV": 5.4, "bare_electron_affinity_eV": 3.64}, "film": {"formula": "LaNbO4", "space_group": "C2/c", "lattice_lengths_A": [7.321, 11.467, 5.193], "face": "(010)", "cells_in_the_ending": 1, "outer_planes_before_relaxing": "O₂, La at 0.9 Å, Nb at 1.2 Å, O₂ at 2.0 Å", "on_the_relaxed_bare_face": "each element's outermost atom lies at a depth of 0.0 Å for O, 0.9 Å for La and 1.1 Å for Nb", "note": "The lattice lengths are the unstrained crystal's, and the bare levels the strained film's.", "hse06_gap_eV": 5.26, "r2scan_rvv10_gap_without_spin_orbit_coupling_eV": 4.21, "spin_orbit_coupling_included": true, "bare_ionisation_energy_eV": 7.9, "bare_electron_affinity_eV": 2.64}, "fit": "3 cells of LaNbO₄(010) on 4 of Ga₂AsP(100), with [102] along [010], in 87.0 Å² and 240 atoms; the film is strained by +4.0% and −3.1% in the plane and +0.6% along its normal", "values": {"valence_offset_eV": -3.57, "conduction_offset_eV": -0.07, "work_of_separation_J_per_m2": 0.63, "shortest_distance_across_A": 2.01, "interface_dipole_eV": -1.06, "alignment": "between types I and II, as the two conduction edges are nearly level"}, "standard_errors": {}, "definitions": {"valence_offset_eV": "The film's valence edge less the substrate's.", "conduction_offset_eV": "The film's conduction edge less the substrate's.", "work_of_separation_J_per_m2": "The energy to part the interface into two relaxed slabs, with the film still strained.", "shortest_distance_across_A": "The shortest distance between an atom of the substrate and one of the film.", "interface_dipole_eV": "How far joining raises the film's levels against the substrate's, from where a common vacuum level puts them."}, "search": ["the learned potential PET-MAD, with D3's dispersion, relaxed 32 placings of 2 pairs of endings, and has a work of separation of 0.60 J/m² for this one", "Ga₂AsP ends, before relaxing and in one cell of its face, in GaP, GaAs at 2.0 Å", "LaNbO₄ ends, before relaxing and in one cell of its face, in O₂, La at 0.9 Å, Nb at 1.2 Å, O₂ at 2.0 Å", "Ga₂AsP's indices are on its ordered cell's axes, and its (100) is the (110) face of its parent zincblende"], "other_endings": ["in the same DFT with Ga₂AsP ending in GaAs, GaP at 2.0 Å, which ranks 0.14 J/m² behind: valence offset −3.51 eV, conduction offset −0.01 eV, dipole −0.99 eV and work of separation 0.49 J/m², with a bare ionisation energy of 5.38 eV for Ga₂AsP and O–Ga nearest across (its joined cell's furthest atom, of Ga, moved 0.76 Å)"], "bonding": "shortest distance across 2.01 Å (O–Ga, the film's atom first); contacts within 1.17 times their covalent radii and 0.7 Å of both atoms' shortest: O–Ga 3.4 per nm² at 2.01–2.04 Å, La–P 4.6 per nm² at 3.29–3.31 Å, La–Ga 1.1 per nm² at 3.40 Å", "structure": {"cell_A": [[-7.824, 0.0, 0.0], [-3.912, -11.122, 0.0], [0.0, 0.0, 60.48]], "symbols": "Ga As Ga P Ga As Ga P Ga As Ga P Ga As Ga P Ga As Ga P Ga As Ga P Ga As Ga P Ga As Ga P Ga As Ga P Ga As Ga P Ga As Ga P Ga As Ga P Ga As Ga P Ga As Ga P Ga As Ga P Ga As Ga P Ga As Ga P Ga As Ga P Ga As Ga P Ga As Ga P Ga As Ga P Ga As Ga P Ga As Ga P Ga As Ga P O O La Nb O O O O Nb La O O O O La Nb O O O O Nb La O O O O La Nb O O O O Nb La O O O O La Nb O O O O Nb La O O O O La Nb O O O O Nb La O O O O La Nb O O O O Nb La O O O O La Nb O O O O Nb La O O O O La Nb O O O O Nb La O O O O La Nb O O O O Nb La O O O O La Nb O O O O Nb La O O O O La Nb O O O O Nb La O O O O La Nb O O O O Nb La O O", "substrate_atoms": 96, "positions_from_the_learned_potential_A": [[-5.87, -1.01, 8.19], [-7.82, -5.39, 7.45], [-7.82, -4.13, 9.58], [-5.86, -2.78, 9.72], [-5.86, -1.41, 11.67], [-7.82, -5.52, 11.62], [-7.82, -4.12, 13.6], [-5.87, -2.78, 13.6], [-5.87, -1.44, 15.56], [-7.82, -5.56, 15.56], [-7.82, -4.12, 17.51], [-5.87, -2.78, 17.51], [-5.87, -1.44, 19.47], [-7.82, -5.56, 19.47], [-7.82, -4.12, 21.42], [-5.87, -2.78, 21.42], [-5.87, -1.44, 23.38], [-7.82, -5.56, 23.38], [-7.83, -4.2, 25.38], [-5.88, -2.87, 25.28], [-5.96, -1.43, 27.11], [-7.83, -5.59, 27.43], [-7.82, -3.85, 29.11], [-6.0, -2.39, 29.2], [-1.96, -1.01, 8.19], [-3.91, -5.39, 7.45], [-3.91, -4.13, 9.58], [-1.95, -2.78, 9.72], [-1.95, -1.41, 11.67], [-3.91, -5.52, 11.62], [-3.91, -4.12, 13.6], [-1.96, -2.78, 13.6], [-1.96, -1.44, 15.56], [-3.91, -5.56, 15.56], [-3.91, -4.12, 17.51], [-1.96, -2.78, 17.51], [-1.96, -1.44, 19.47], [-3.91, -5.56, 19.47], [-3.91, -4.12, 21.42], [-1.96, -2.78, 21.42], [-1.96, -1.44, 23.38], [-3.91, -5.56, 23.38], [-3.91, -4.22, 25.45], [-1.95, -2.87, 25.28], [-1.87, -1.44, 27.12], [-3.92, -5.49, 27.62], [-3.92, -3.42, 29.2], [-1.84, -2.4, 29.21], [-5.87, -6.57, 8.19], [-7.82, -10.95, 7.45], [-7.82, -9.69, 9.58], [-5.86, -8.34, 9.72], [-5.86, -6.97, 11.67], [-7.82, -11.08, 11.62], [-7.82, -9.68, 13.6], [-5.87, -8.34, 13.6], [-5.87, -7.0, 15.56], [-3.91, 0.0, 15.56], [-7.82, -9.68, 17.51], [-5.87, -8.34, 17.51], [-5.87, -7.0, 19.47], [-3.91, 0.0, 19.47], [-7.82, -9.68, 21.42], [-5.87, -8.34, 21.42], [-5.87, -7.0, 23.38], [-3.91, 0.0, 23.38], [-7.83, -9.6, 25.27], [-5.87, -8.25, 25.37], [-5.86, -7.01, 27.47], [-3.91, -0.17, 27.0], [-7.83, -9.6, 28.58], [-5.94, -8.5, 29.31], [-9.78, -6.57, 8.19], [-3.91, -10.95, 7.45], [-3.91, -9.69, 9.58], [-9.78, -8.34, 9.72], [-9.78, -6.97, 11.67], [-3.91, -11.08, 11.62], [-3.91, -9.68, 13.6], [-9.78, -8.34, 13.6], [-9.78, -7.0, 15.56], [0.0, 0.0, 15.56], [-3.91, -9.68, 17.51], [-9.78, -8.34, 17.51], [-9.78, -7.0, 19.47], [0.0, 0.0, 19.47], [-3.91, -9.68, 21.42], [-9.78, -8.34, 21.42], [-9.78, -7.0, 23.38], [0.0, 0.0, 23.38], [-3.92, -9.6, 25.29], [-9.79, -8.25, 25.38], [-9.81, -7.01, 27.47], [-3.92, -11.09, 27.15], [-3.93, -9.72, 29.14], [-9.72, -8.52, 29.3], [-2.05, -5.13, 53.03], [-5.82, -5.9, 53.03], [-5.89, -3.66, 52.14], [-5.89, -7.37, 51.95], [-8.06, -3.79, 51.12], [-7.63, -7.24, 51.11], [-5.64, -5.3, 50.3], [-6.14, -2.02, 50.3], [-7.85, -1.8, 49.47], [-7.85, -5.51, 49.26], [-3.59, -4.07, 48.36], [-8.18, -3.24, 48.36], [-6.23, -5.1, 47.36], [-5.53, -2.21, 47.35], [-5.89, -7.36, 46.44], [-5.89, -3.65, 46.25], [-4.22, -3.88, 45.36], [-7.55, -3.42, 45.37], [-9.5, -5.27, 44.58], [-6.18, -5.73, 44.58], [-7.84, -5.51, 43.69], [-7.84, -1.8, 43.5], [-7.49, -4.06, 42.59], [-8.18, -6.95, 42.59], [-2.32, -5.1, 41.59], [-5.53, -5.91, 41.58], [-5.89, -3.65, 40.67], [-5.89, -7.36, 40.48], [-8.14, -3.88, 39.6], [-7.55, -7.12, 39.6], [-5.59, -5.27, 38.81], [-6.18, -2.03, 38.82], [-7.84, -1.8, 37.93], [-7.84, -5.51, 37.74], [-3.58, -4.06, 36.82], [-8.18, -3.24, 36.82], [-6.24, -5.07, 35.81], [-5.55, -2.22, 35.79], [-5.9, -7.37, 34.97], [-5.89, -3.66, 34.67], [-4.16, -3.85, 33.88], [-7.6, -3.48, 33.77], [-9.62, -5.38, 33.13], [-6.07, -5.62, 33.13], [-7.85, -5.49, 32.38], [-7.83, -1.76, 31.86], [-7.79, -4.13, 31.09], [-7.9, -6.87, 31.27], [-5.96, -8.83, 53.03], [-9.74, -9.61, 53.03], [-9.8, -7.37, 52.14], [-9.8, -11.08, 51.95], [-4.15, -7.5, 51.12], [-11.54, -10.94, 51.11], [-9.55, -9.01, 50.3], [-2.23, -5.72, 50.3], [-3.93, -5.51, 49.47], [-3.93, -9.21, 49.26], [-7.5, -7.78, 48.36], [-4.27, -6.94, 48.36], [-10.14, -8.81, 47.36], [-9.45, -5.91, 47.35], [-9.8, -11.07, 46.44], [-9.8, -7.36, 46.25], [-8.14, -7.59, 45.36], [-3.63, -7.12, 45.37], [-5.59, -8.98, 44.58], [-10.09, -9.44, 44.58], [-3.93, -9.21, 43.69], [-3.93, -5.51, 43.5], [-3.58, -7.77, 42.59], [-4.27, -10.66, 42.59], [-6.23, -8.81, 41.59], [-9.45, -9.62, 41.58], [-9.8, -7.36, 40.67], [-9.8, -11.07, 40.48], [-4.22, -7.59, 39.6], [-11.46, -10.83, 39.6], [-9.5, -8.98, 38.81], [-2.27, -5.73, 38.82], [-3.93, -5.51, 37.93], [-3.93, -9.21, 37.74], [-7.49, -7.77, 36.82], [-4.27, -6.95, 36.82], [-10.1, -8.81, 35.86], [-9.46, -5.91, 35.85], [-9.79, -11.08, 34.92], [-9.79, -7.36, 34.75], [-8.09, -7.49, 33.88], [-3.69, -7.22, 33.95], [-5.7, -9.12, 33.11], [-10.0, -9.33, 33.12], [-3.93, -9.23, 32.36], [-3.93, -5.59, 32.09], [-3.89, -7.76, 31.34], [-3.94, -10.54, 30.99], [-5.96, -1.42, 53.03], [-1.91, -2.2, 53.03], [-5.89, -11.07, 52.14], [-1.98, -3.66, 51.95], [-4.15, -0.08, 51.12], [-3.72, -3.53, 51.11], [-1.73, -1.59, 50.3], [-6.14, -9.43, 50.3], [-7.85, -9.21, 49.47], [-3.93, -1.8, 49.26], [-7.5, -0.36, 48.36], [-8.18, -10.65, 48.36], [-2.32, -1.39, 47.36], [-5.53, -9.62, 47.35], [-1.97, -3.65, 46.44], [-5.89, -11.07, 46.25], [-0.31, -0.18, 45.36], [-7.55, -10.83, 45.37], [-5.59, -1.56, 44.58], [-2.27, -2.03, 44.58], [-3.93, -1.8, 43.69], [-7.84, -9.21, 43.5], [-3.58, -0.35, 42.59], [-4.27, -3.24, 42.59], [-6.23, -1.39, 41.59], [-1.62, -2.21, 41.58], [-5.89, -11.07, 40.67], [-1.97, -3.65, 40.48], [-4.22, -0.18, 39.6], [-3.63, -3.42, 39.6], [-1.68, -1.56, 38.81], [-6.18, -9.44, 38.82], [-7.84, -9.21, 37.93], [-3.93, -1.8, 37.74], [-7.49, -0.35, 36.82], [-8.18, -10.66, 36.82], [-2.29, -1.35, 35.76], [-5.53, -9.66, 35.78], [-1.97, -3.62, 34.93], [-5.89, -11.05, 34.62], [-0.24, -0.07, 33.72], [-7.61, -10.9, 33.82], [-5.66, -1.69, 33.03], [-2.18, -1.88, 33.03], [-3.92, -1.78, 32.22], [-7.86, -9.13, 31.94], [-3.88, -0.34, 31.14], [-3.95, -3.4, 31.2]], "relaxed_positions_A": [[-5.87, -1.01, 8.19], [-7.82, -5.39, 7.45], [-7.82, -4.13, 9.58], [-5.86, -2.78, 9.72], [-5.86, -1.41, 11.67], [-7.82, -5.52, 11.62], [-7.82, -4.12, 13.6], [-5.87, -2.78, 13.6], [-5.87, -1.44, 15.56], [-7.82, -5.56, 15.56], [-7.82, -4.12, 17.51], [-5.87, -2.78, 17.51], [-5.87, -1.44, 19.47], [-7.82, -5.56, 19.47], [-7.82, -4.12, 21.42], [-5.87, -2.78, 21.42], [-5.87, -1.44, 23.38], [-7.82, -5.56, 23.38], [-7.83, -4.21, 25.38], [-5.88, -2.87, 25.29], [-5.96, -1.43, 27.12], [-7.83, -5.59, 27.43], [-7.82, -3.84, 29.1], [-5.99, -2.38, 29.22], [-1.96, -1.01, 8.19], [-3.91, -5.39, 7.45], [-3.91, -4.13, 9.58], [-1.95, -2.78, 9.72], [-1.95, -1.41, 11.67], [-3.91, -5.52, 11.62], [-3.91, -4.12, 13.6], [-1.96, -2.78, 13.6], [-1.96, -1.44, 15.56], [-3.91, -5.56, 15.56], [-3.91, -4.12, 17.51], [-1.96, -2.78, 17.51], [-1.96, -1.44, 19.47], [-3.91, -5.56, 19.47], [-3.91, -4.12, 21.42], [-1.96, -2.78, 21.42], [-1.96, -1.44, 23.38], [-3.91, -5.56, 23.38], [-3.91, -4.21, 25.43], [-1.95, -2.87, 25.29], [-1.87, -1.45, 27.13], [-3.92, -5.49, 27.61], [-3.92, -3.43, 29.18], [-1.83, -2.41, 29.23], [-5.87, -6.57, 8.19], [-7.82, -10.95, 7.45], [-7.82, -9.69, 9.58], [-5.86, -8.34, 9.72], [-5.86, -6.97, 11.67], [-7.82, -11.08, 11.62], [-7.82, -9.68, 13.6], [-5.87, -8.34, 13.6], [-5.87, -7.0, 15.56], [-3.91, 0.0, 15.56], [-7.82, -9.68, 17.51], [-5.87, -8.34, 17.51], [-5.87, -7.0, 19.47], [-3.91, 0.0, 19.47], [-7.82, -9.68, 21.42], [-5.87, -8.34, 21.42], [-5.87, -7.0, 23.38], [-3.91, 0.0, 23.38], [-7.82, -9.6, 25.27], [-5.86, -8.26, 25.38], [-5.86, -7.02, 27.46], [-3.91, -0.18, 27.01], [-7.83, -9.62, 28.59], [-5.95, -8.5, 29.32], [-9.78, -6.57, 8.19], [-3.91, -10.95, 7.45], [-3.91, -9.69, 9.58], [-9.78, -8.34, 9.72], [-9.78, -6.97, 11.67], [-3.91, -11.08, 11.62], [-3.91, -9.68, 13.6], [-9.78, -8.34, 13.6], [-9.78, -7.0, 15.56], [0.0, 0.0, 15.56], [-3.91, -9.68, 17.51], [-9.78, -8.34, 17.51], [-9.78, -7.0, 19.47], [0.0, 0.0, 19.47], [-3.91, -9.68, 21.42], [-9.78, -8.34, 21.42], [-9.78, -7.0, 23.38], [0.0, 0.0, 23.38], [-3.91, -9.59, 25.29], [-9.79, -8.26, 25.38], [-9.8, -7.02, 27.47], [-3.92, -11.09, 27.16], [-3.93, -9.71, 29.13], [-9.72, -8.52, 29.31], [-2.05, -5.12, 53.05], [-5.82, -5.9, 53.05], [-5.89, -3.65, 52.17], [-5.89, -7.36, 51.97], [-8.06, -3.78, 51.15], [-7.63, -7.23, 51.14], [-5.64, -5.29, 50.33], [-6.14, -2.01, 50.33], [-7.85, -1.79, 49.5], [-7.85, -5.5, 49.28], [-3.59, -4.06, 48.38], [-8.18, -3.23, 48.38], [-6.23, -5.09, 47.38], [-5.53, -2.2, 47.38], [-5.89, -7.35, 46.47], [-5.89, -3.65, 46.28], [-4.23, -3.88, 45.39], [-7.55, -3.41, 45.39], [-9.5, -5.26, 44.6], [-6.18, -5.73, 44.61], [-7.84, -5.5, 43.72], [-7.84, -1.79, 43.53], [-7.49, -4.05, 42.62], [-8.18, -6.95, 42.61], [-2.32, -5.09, 41.62], [-5.53, -5.91, 41.61], [-5.89, -3.64, 40.7], [-5.89, -7.36, 40.51], [-8.14, -3.88, 39.62], [-7.55, -7.12, 39.63], [-5.59, -5.26, 38.84], [-6.18, -2.02, 38.84], [-7.84, -1.79, 37.95], [-7.84, -5.5, 37.76], [-3.58, -4.05, 36.85], [-8.18, -3.24, 36.85], [-6.23, -5.07, 35.86], [-5.57, -2.21, 35.83], [-5.9, -7.37, 34.98], [-5.89, -3.66, 34.71], [-4.17, -3.84, 33.93], [-7.58, -3.47, 33.81], [-9.62, -5.36, 33.15], [-6.07, -5.61, 33.16], [-7.84, -5.49, 32.38], [-7.82, -1.75, 31.88], [-7.79, -4.14, 31.09], [-7.9, -6.86, 31.26], [-5.96, -8.83, 53.05], [-9.74, -9.6, 53.05], [-9.8, -7.36, 52.17], [-9.8, -11.07, 51.97], [-4.15, -7.49, 51.15], [-11.54, -10.94, 51.14], [-9.55, -9.0, 50.33], [-2.23, -5.72, 50.33], [-3.93, -5.5, 49.5], [-3.93, -9.21, 49.28], [-7.5, -7.77, 48.38], [-4.27, -6.94, 48.38], [-10.14, -8.8, 47.38], [-9.45, -5.91, 47.38], [-9.8, -11.06, 46.47], [-9.8, -7.36, 46.28], [-8.14, -7.58, 45.39], [-3.64, -7.12, 45.39], [-5.59, -8.97, 44.6], [-10.09, -9.43, 44.61], [-3.93, -9.21, 43.72], [-3.93, -5.5, 43.53], [-3.58, -7.76, 42.62], [-4.27, -10.65, 42.61], [-6.23, -8.8, 41.62], [-9.45, -9.62, 41.61], [-9.8, -7.35, 40.7], [-9.8, -11.06, 40.51], [-4.23, -7.58, 39.62], [-11.46, -10.82, 39.63], [-9.5, -8.97, 38.84], [-2.27, -5.73, 38.84], [-3.93, -5.5, 37.95], [-3.93, -9.21, 37.76], [-7.49, -7.76, 36.85], [-4.27, -6.95, 36.85], [-10.08, -8.81, 35.9], [-9.48, -5.9, 35.89], [-9.79, -11.07, 34.92], [-9.79, -7.35, 34.78], [-8.09, -7.48, 33.9], [-3.68, -7.21, 33.97], [-5.7, -9.12, 33.14], [-9.99, -9.32, 33.14], [-3.93, -9.21, 32.36], [-3.92, -5.56, 32.13], [-3.89, -7.74, 31.34], [-3.94, -10.53, 31.0], [-5.96, -1.41, 53.05], [-1.91, -2.19, 53.05], [-5.89, -11.07, 52.17], [-1.98, -3.65, 51.97], [-4.15, -0.08, 51.15], [-3.72, -3.52, 51.14], [-1.73, -1.59, 50.33], [-6.14, -9.42, 50.33], [-7.85, -9.21, 49.5], [-3.93, -1.79, 49.28], [-7.5, -0.36, 48.38], [-8.18, -10.65, 48.38], [-2.32, -1.39, 47.38], [-5.53, -9.62, 47.38], [-1.97, -3.64, 46.47], [-5.89, -11.06, 46.28], [-0.31, -0.17, 45.39], [-7.55, -10.82, 45.39], [-5.59, -1.56, 44.6], [-2.27, -2.02, 44.61], [-3.93, -1.79, 43.72], [-7.84, -9.21, 43.53], [-3.58, -0.34, 42.62], [-4.27, -3.24, 42.61], [-6.23, -1.39, 41.62], [-1.62, -2.2, 41.61], [-5.89, -11.06, 40.7], [-1.97, -3.65, 40.51], [-4.23, -0.17, 39.62], [-3.64, -3.41, 39.63], [-1.68, -1.56, 38.84], [-6.18, -9.43, 38.84], [-7.84, -9.21, 37.95], [-3.93, -1.79, 37.76], [-7.49, -0.34, 36.85], [-8.18, -10.65, 36.85], [-2.29, -1.35, 35.8], [-5.55, -9.65, 35.83], [-1.97, -3.61, 34.94], [-5.88, -11.05, 34.65], [-0.25, -0.07, 33.77], [-7.6, -10.9, 33.83], [-5.64, -1.67, 33.04], [-2.18, -1.86, 33.05], [-3.91, -1.74, 32.21], [-7.85, -9.13, 31.96], [-3.87, -0.32, 31.12], [-3.94, -3.37, 31.22]], "largest_force_eV_per_A": 0.053}, "run_times": ["structure search with the learned potential PET-MAD and D3 (240 atoms): 462 s on 16 vCPUs (AMD EPYC).", "r²SCAN+rVV10 potentials and edges of a bulk crystal in our DFT code, 2 runs (4 to 12 atoms): 7 s each on 16 vCPUs (AMD EPYC, Intel Xeon).", "HSE06 band edges of a bulk crystal in our DFT code, 2 runs (4 to 12 atoms): 6 to 18 s each on 16 vCPUs (AMD EPYC, Intel Xeon).", "r²SCAN+rVV10 relaxation of a slab in our DFT code, 5 runs (96 to 240 atoms): 41 to 900 s each on 16 vCPUs (AMD EPYC, Intel Xeon).", "r²SCAN+rVV10 single point of a slab in our DFT code, 5 runs (96 to 240 atoms): 65 to 478 s each on 16 vCPUs (AMD EPYC, Intel Xeon)."]}